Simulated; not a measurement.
{"material": "amorphous Si₄₂Al₃₅Y₂₃ oxynitride with 11% N", "family": "silicate, aluminate and oxynitride glasses", "design": {"Al": 35, "Mg": 0, "Sr": 0, "La": 0, "Y": 23, "Sc": 0, "Ta": 0, "Ti": 0, "nitrogen": 11}, "nominal_atomic_percent": {"Si": 16.02, "Al": 13.35, "Y": 8.78, "O": 55.04, "N": 6.8}, "method": "One small cell of this glass, which a learned potential quenched from the melt. r²SCAN in the DFT code relaxed the atoms without spin, in a cell whose volume the potential had set, and HSE06 was run on the result. A gap lies between a cell's highest filled and lowest empty levels at Γ, so tail and defect states count. The formation energy is from the elements' crystals and O₂ and N₂ molecules, with no correction. The quench is many orders of magnitude faster than any real melt's, and the glass has no hydrogen or pores, so a deposited film may be denser or lighter. This composition may crystallise, unmix or lose nitrogen when it is really melted.", "check_against_measurements": "None of these values has been checked against measurements.", "atoms_in_the_cell": {"Al": 11, "N": 6, "O": 44, "Si": 13, "Y": 7}, "shows_crystalline_order": false, "formation_energy_ev_per_atom": -2.944, "r2scan_gap_ev": 3.732, "hse06_gap_ev": 4.661, "relaxation": {"converged": true, "steps": 7, "energy_change_ev": -0.064, "largest_force_left_ev_per_angstrom": 0.06}, "structure_from_the_learned_potential": {"cubic_cell_side_angstrom": 10.155, "positions_angstrom": {"Al": [[4.419, 8.481, 3.849], [4.562, 8.046, 8.576], [9.75, 6.541, 4.101], [7.427, 9.001, 9.358], [2.803, 9.513, 6.268], [9.054, 5.383, 6.364], [6.513, 5.298, 8.048], [8.78, 0.53, 7.538], [5.754, 3.099, 1.885], [2.567, 3.556, 9.92], [2.91, 0.869, 9.17]], "N": [[3.179, 7.992, 7.33], [4.793, 4.72, 1.785], [4.4, 7.245, 0.197], [9.475, 10.086, 1.102], [8.524, 5.158, 4.653], [9.164, 9.177, 8.614]], "O": [[6.439, 2.617, 0.39], [3.295, 9.68, 4.579], [7.735, 6.215, 7.215], [7.99, 7.518, 0.346], [0.192, 5.476, 2.624], [6.233, 8.52, 8.146], [0.829, 7.889, 0.033], [3.881, 9.183, 2.092], [6.424, 5.532, 9.903], [3.011, 5.549, 6.084], [3.758, 6.812, 3.186], [6.802, 3.597, 8.034], [5.052, 6.211, 7.627], [9.808, 2.791, 1.76], [4.035, 9.618, 9.575], [10.007, 4.417, 7.456], [3.293, 4.22, 3.952], [0.924, 0.948, 3.12], [1.44, 4.537, 0.712], [8.937, 4.928, 0.469], [6.269, 9.315, 0.693], [3.847, 4.675, 9.509], [9.909, 1.79, 7.152], [7.359, 5.961, 2.3], [8.234, 10.011, 5.97], [7.056, 3.39, 3.096], [1.579, 3.275, 5.861], [4.143, 3.134, 6.217], [8.534, 0.757, 3.266], [1.38, 0.071, 9.32], [3.203, 0.781, 7.279], [0.782, 7.82, 3.399], [7.422, 1.016, 8.639], [0.045, 6.71, 5.931], [5.015, 1.829, 2.854], [5.745, 5.307, 4.246], [1.075, 9.374, 6.345], [8.519, 7.934, 4.153], [2.985, 1.954, 0.485], [4.885, 7.556, 5.389], [4.914, 1.959, 8.524], [6.103, 9.19, 3.757], [1.844, 2.878, 8.465], [5.595, 0.959, 6.104]], "Si": [[4.692, 8.849, 0.726], [4.514, 1.742, 6.955], [6.48, 2.315, 8.979], [4.39, 5.3, 3.317], [3.987, 6.754, 6.499], [0.713, 3.062, 7.282], [7.737, 5.975, 0.71], [9.739, 1.196, 2.185], [4.756, 5.571, 0.316], [7.253, 4.917, 3.654], [2.963, 4.021, 5.547], [0.126, 9.413, 9.938], [10.145, 4.358, 1.44]], "Y": [[6.618, 1.235, 4.271], [7.798, 8.804, 2.286], [10.11, 9.552, 4.582], [0.79, 7.739, 7.721], [3.06, 1.045, 2.601], [7.046, 8.135, 5.941], [1.815, 6.95, 1.778]]}}, "structure_relaxed_by_dft": {"cubic_cell_side_angstrom": 10.155, "positions_angstrom": {"Al": [[4.413, 8.475, 3.859], [4.564, 8.053, 8.58], [9.749, 6.553, 4.112], [7.432, 9.022, 9.345], [2.787, 9.505, 6.28], [9.062, 5.379, 6.374], [6.531, 5.284, 8.047], [8.801, 0.525, 7.528], [5.76, 3.082, 1.879], [2.567, 3.563, 9.917], [2.909, 0.881, 9.176]], "N": [[3.186, 7.99, 7.332], [4.784, 4.703, 1.781], [4.42, 7.248, 0.2], [9.456, 10.07, 1.094], [8.502, 5.197, 4.664], [9.18, 9.175, 8.595]], "O": [[6.436, 2.609, 0.379], [3.278, 9.668, 4.588], [7.762, 6.207, 7.247], [7.982, 7.527, 0.335], [0.172, 5.464, 2.629], [6.229, 8.534, 8.141], [0.827, 7.906, 0.039], [3.901, 9.192, 2.106], [6.425, 5.511, 9.904], [3.016, 5.553, 6.089], [3.745, 6.808, 3.179], [6.819, 3.579, 8.018], [5.074, 6.205, 7.617], [9.798, 2.782, 1.747], [4.027, 9.615, 9.59], [10.016, 4.417, 7.471], [3.288, 4.215, 3.956], [0.917, 0.935, 3.09], [1.429, 4.532, 0.714], [8.932, 4.934, 0.473], [6.266, 9.345, 0.697], [3.839, 4.695, 9.501], [9.922, 1.79, 7.137], [7.348, 5.991, 2.297], [8.236, 10.025, 5.959], [7.064, 3.403, 3.078], [1.572, 3.289, 5.849], [4.143, 3.133, 6.226], [8.526, 0.762, 3.251], [1.376, 0.102, 9.341], [3.192, 0.782, 7.281], [0.795, 7.8, 3.408], [7.43, 1.008, 8.635], [0.047, 6.704, 5.93], [5.024, 1.821, 2.869], [5.729, 5.293, 4.242], [1.06, 9.363, 6.359], [8.54, 7.96, 4.158], [2.997, 1.97, 0.498], [4.896, 7.544, 5.386], [4.908, 1.943, 8.527], [6.101, 9.188, 3.784], [1.847, 2.878, 8.465], [5.579, 0.959, 6.102]], "Si": [[4.7, 8.86, 0.733], [4.509, 1.731, 6.959], [6.483, 2.302, 8.969], [4.381, 5.3, 3.305], [4.009, 6.75, 6.506], [0.72, 3.065, 7.283], [7.733, 5.986, 0.709], [9.723, 1.186, 2.17], [4.766, 5.574, 0.322], [7.244, 4.926, 3.651], [2.97, 4.023, 5.551], [0.127, 9.421, 9.929], [10.132, 4.347, 1.444]], "Y": [[6.631, 1.225, 4.289], [7.802, 8.807, 2.283], [10.116, 9.577, 4.571], [0.776, 7.718, 7.715], [3.062, 1.042, 2.603], [7.067, 8.132, 5.931], [1.768, 6.918, 1.767]]}}, "run_times": ["a learned potential's quench at 7 K/ps in LAMMPS, 4 melts to a run, 4 runs (401 atoms): 2,898 to 6,340 s each on 4 vCPUs (AMD EPYC).", "a learned potential's quench of 6 small cells in LAMMPS (81 atoms): 356 s on 4 vCPUs (AMD EPYC).", "r²SCAN relaxation, 6 runs (79 to 81 atoms): 26 to 71 s each on 16 vCPUs (Intel Xeon).", "r²SCAN single point, 6 runs (79 to 81 atoms): 6 to 17 s each on 16 vCPUs (Intel Xeon).", "HSE06 single point, 6 runs (79 to 81 atoms): 16 to 30 s each on 16 vCPUs (Intel Xeon)."]}